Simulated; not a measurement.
{"formula": "Li3CuAt4", "space_group": "I-42m", "property": "Bader charges", "method": {"name": "r²SCAN+rVV10, with Bader's analysis of the density", "program": "our DFT code", "known_error": "In our tests on over 100 crystals, our DFT code's and VASP's mean charges of an element differed by 0.01 e in the median, and by about 0.3 e at most, in perchlorates, where our DFT code's match a calculation with all the electrons."}, "notes": ["A Bader charge is not an oxidation state: in a salt it's usually smaller, and in an alloy it also counts how the atoms share the space.", "Our own script averages the atoms' charges, and gives any maximum of the density on a bond between two like atoms of a non-metal or metalloid to those atoms.", "The values leave out spin–orbit coupling.", "The remaining notes are on the crystal's structure and ground state.", "Nearly all the compounds of At from which the hull is built are copies of like elements' compounds, so a missing competing phase is likelier than usual.", "Spin–orbit coupling, left out unless a result names it, is strong in At. In our r²SCAN tests it raised four astatides' formation energies by 0.2 eV per At atom, lowered KAtF₄'s by as much, and narrowed the astatides' gaps by up to 0.9 eV.", "The gap in r²SCAN+rVV10 is typically 20 to 30% too narrow, by our tests.", "With spin–orbit coupling a gap in r²SCAN+rVV10 is usually too narrow, so it needn't be nearer the real one than the gap without."], "structure": {"cell": {"a": 6.472, "c": 12.896}, "sites": [["Li", "2a", 0, 0, 0], ["Li", "4d", 0, 0.5, 0.25], ["Cu", "2b", 0, 0, 0.5], ["At", "8i", 0.2409, 0.2409, 0.3786]], "relaxed_in": "r²SCAN+rVV10", "starting_structure": "a guess, made by putting other elements into another crystal's structure, with its cell estimated from like compounds, by learned potentials and a fit to DFT's volumes"}, "values": {"mean_charges_e": {"Li": 0.88, "Cu": 0.3, "At": -0.74}, "mean_basin_volumes_Å3": {"Li": 4.2, "Cu": 18.4, "At": 59.6}}, "ground_state": {"method": "r²SCAN+rVV10", "program": "our DFT code", "energy_above_hull_meV_per_atom": 37, "magnetic_order": "none"}, "run_times": {"this_property": ["Our DFT code, r²SCAN+rVV10 single point with Bader charges (8 atoms, 147 k-points): 51 s on 4 vCPUs (Intel Xeon)."]}}